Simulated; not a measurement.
{"series": "Selective deposition: Mo(PhEt)₂ [bis(ethylbenzene)molybdenum] on a layer of hexyne [3-hexyne] on each surface", "what_changes": "the surface", "about": "These values are gathered from the members' own records, and the series may have further members that aren't given here. A pair of members is compared in the methods that have both. The methods disagree on it if two put it in opposite orders, each by more than any stated margin, and it's otherwise too close to tell if one is within that margin. Signs are counted likewise. A percentage is null where the mean size is within the margin. Agreement between methods doesn't show that they're right.", "quantities": [{"quantity": "the whole precursor's adsorption energy on the full layer, in eV", "methods_and_checks": ["Plane-wave PAW DFT on slabs in the DFT code. Learned potentials proposed the structures, r²SCAN+rVV10 converged them, and any other method is a single point on those. Energies have no zero-point terms. Each member has the fastest of its searched reactions, by transition-state theory at 250 °C and 10 Pa, so the sort can change along the series. A product can fall back until its by-product leaves, or until a further step uses it up, which is assumed to take a second. An H atom that splits off an arriving molecule on a metal is assumed not to return. The layer is one packing in a small periodic cell, on an ideal slab, and a missing molecule repeats in every cell. A real layer has a range of gaps, and boundaries and dirt, and can spread aside to make room. A co-reactant can also change it, as by hydrolysing a silane's remaining ligands. So these numbers don't say whether a real film grows. No barrier in a layer has been checked against a measurement. Forty cases on layers were searched again, from another seed and with twice the effort. In r²SCAN+rVV10, 76 bound states moved by 0.06 eV on average (5% of the binding), and three were lower by 0.2 to 0.9 eV. 126 reactions' tops moved by 0.15 eV (13% of their mean distance from the gas's level): 12 were lower by 0.2 to 1.3 eV, and 14 higher by 0.2 to 1.0. So the fastest rate at 250 °C moved over a hundredfold on 17 of 75 faces. Both searches share their potentials and their rules for sites, and can miss the same path. These are calculated steps on ideal slabs, and no forecast of whether or where a film grows, even where the methods agree. A rule that we built on such steps called 22 of 50 published cases of selective deposition rightly (44%), where always saying “no selectivity” gets 25."], "members": [{"member": "bare Mo(110)", "r²SCAN+rVV10": -0.84, "rev-vdW-DF2": -0.73, "optB88-vdW": -1.02}, {"member": "bare TiN(100)", "r²SCAN+rVV10": -0.79, "rev-vdW-DF2": -0.72, "optB88-vdW": -1.03}, {"member": "bare W(110)", "r²SCAN+rVV10": -0.85, "rev-vdW-DF2": -0.76, "optB88-vdW": -1.08}], "agreement": {"margin": 0.1, "all methods": {"on_each_member's_sign": {"agree": 3, "disagree": 0}, "on_each_pair's_order": {"agree": 0, "disagree": 0, "too_close_to_tell": 3}}, "rev-vdW-DF2 against r²SCAN+rVV10": {"on_each_member's_sign": {"agree": 3, "disagree": 0}, "on_each_pair's_order": {"agree": 0, "disagree": 0, "too_close_to_tell": 3}, "mean_difference": 0.09, "mean_absolute_difference_as_percent_of_the_mean_size": 10.9, "mean_absolute_difference_in_changes_between_members_as_percent_of_their_mean_size": null}, "optB88-vdW against r²SCAN+rVV10": {"on_each_member's_sign": {"agree": 3, "disagree": 0}, "on_each_pair's_order": {"agree": 0, "disagree": 0, "too_close_to_tell": 3}, "mean_difference": -0.217, "mean_absolute_difference_as_percent_of_the_mean_size": 26.2, "mean_absolute_difference_in_changes_between_members_as_percent_of_their_mean_size": null}}}, {"quantity": "the energy of the fastest reaction's top on the full layer, from the reactants, in eV", "methods_and_checks": ["Plane-wave PAW DFT on slabs in the DFT code. Learned potentials proposed the structures, r²SCAN+rVV10 converged them, and any other method is a single point on those. Energies have no zero-point terms. Each member has the fastest of its searched reactions, by transition-state theory at 250 °C and 10 Pa, so the sort can change along the series. A product can fall back until its by-product leaves, or until a further step uses it up, which is assumed to take a second. An H atom that splits off an arriving molecule on a metal is assumed not to return. The layer is one packing in a small periodic cell, on an ideal slab, and a missing molecule repeats in every cell. A real layer has a range of gaps, and boundaries and dirt, and can spread aside to make room. A co-reactant can also change it, as by hydrolysing a silane's remaining ligands. So these numbers don't say whether a real film grows. No barrier in a layer has been checked against a measurement. Forty cases on layers were searched again, from another seed and with twice the effort. In r²SCAN+rVV10, 76 bound states moved by 0.06 eV on average (5% of the binding), and three were lower by 0.2 to 0.9 eV. 126 reactions' tops moved by 0.15 eV (13% of their mean distance from the gas's level): 12 were lower by 0.2 to 1.3 eV, and 14 higher by 0.2 to 1.0. So the fastest rate at 250 °C moved over a hundredfold on 17 of 75 faces. Both searches share their potentials and their rules for sites, and can miss the same path. These are calculated steps on ideal slabs, and no forecast of whether or where a film grows, even where the methods agree. A rule that we built on such steps called 22 of 50 published cases of selective deposition rightly (44%), where always saying “no selectivity” gets 25."], "members": [{"member": "bare Mo(110)", "note": "Mo(PhEt)₂ → C₁₆H₁₉Mo* + H*, by C–H scission.", "r²SCAN+rVV10": 1.32, "rev-vdW-DF2": 1.52, "optB88-vdW": 1.26}, {"member": "bare TiN(100)", "note": "No attack on the inhibitor was searched, since none of the usual sorts suits it and this precursor. The clean face's reaction Mo(PhEt)₂ → C₁₆H₁₉Mo* + H*, by C–H scission, with the H going to the face's N wasn't searched here. The products of scission of one of its C–H bonds on the face's metal atoms didn't keep their bonds as DFT relaxed them. The products of scission of its Mo–PhEt bond didn't keep their bonds as DFT relaxed them."}, {"member": "bare W(110)", "note": "Mo(PhEt)₂ → C₁₆H₁₉Mo* + H*, by C–H scission.", "r²SCAN+rVV10": 1.2, "rev-vdW-DF2": 1.35, "optB88-vdW": 1.13}], "agreement": {"margin": 0.1, "all methods": {"on_each_member's_sign": {"agree": 2, "disagree": 0}, "on_each_pair's_order": {"agree": 1, "disagree": 0}}, "rev-vdW-DF2 against r²SCAN+rVV10": {"on_each_member's_sign": {"agree": 2, "disagree": 0}, "on_each_pair's_order": {"agree": 1, "disagree": 0}, "mean_difference": 0.175, "mean_absolute_difference_as_percent_of_the_mean_size": 13.9, "mean_absolute_difference_in_changes_between_members_as_percent_of_their_mean_size": 41.7}, "optB88-vdW against r²SCAN+rVV10": {"on_each_member's_sign": {"agree": 2, "disagree": 0}, "on_each_pair's_order": {"agree": 1, "disagree": 0}, "mean_difference": -0.065, "mean_absolute_difference_as_percent_of_the_mean_size": 5.2, "mean_absolute_difference_in_changes_between_members_as_percent_of_their_mean_size": 8.3}}}, {"quantity": "the whole precursor's adsorption energy on the layer with one molecule missing, in eV", "methods_and_checks": ["Plane-wave PAW DFT on slabs in the DFT code. Learned potentials proposed the structures, r²SCAN+rVV10 converged them, and any other method is a single point on those. Energies have no zero-point terms. Each member has the fastest of its searched reactions, by transition-state theory at 250 °C and 10 Pa, so the sort can change along the series. A product can fall back until its by-product leaves, or until a further step uses it up, which is assumed to take a second. An H atom that splits off an arriving molecule on a metal is assumed not to return. The layer is one packing in a small periodic cell, on an ideal slab, and a missing molecule repeats in every cell. A real layer has a range of gaps, and boundaries and dirt, and can spread aside to make room. A co-reactant can also change it, as by hydrolysing a silane's remaining ligands. So these numbers don't say whether a real film grows. No barrier in a layer has been checked against a measurement. Forty cases on layers were searched again, from another seed and with twice the effort. In r²SCAN+rVV10, 76 bound states moved by 0.06 eV on average (5% of the binding), and three were lower by 0.2 to 0.9 eV. 126 reactions' tops moved by 0.15 eV (13% of their mean distance from the gas's level): 12 were lower by 0.2 to 1.3 eV, and 14 higher by 0.2 to 1.0. So the fastest rate at 250 °C moved over a hundredfold on 17 of 75 faces. Both searches share their potentials and their rules for sites, and can miss the same path. These are calculated steps on ideal slabs, and no forecast of whether or where a film grows, even where the methods agree. A rule that we built on such steps called 22 of 50 published cases of selective deposition rightly (44%), where always saying “no selectivity” gets 25."], "members": [{"member": "bare Mo(110)", "r²SCAN+rVV10": -0.85, "rev-vdW-DF2": -0.75, "optB88-vdW": -1.05}, {"member": "bare TiN(100)", "r²SCAN+rVV10": -1.05, "rev-vdW-DF2": -0.85, "optB88-vdW": -1.22}, {"member": "bare W(110)", "r²SCAN+rVV10": -1.06, "rev-vdW-DF2": -0.93, "optB88-vdW": -1.28}], "agreement": {"margin": 0.1, "all methods": {"on_each_member's_sign": {"agree": 3, "disagree": 0}, "on_each_pair's_order": {"agree": 1, "disagree": 0, "too_close_to_tell": 2}}, "rev-vdW-DF2 against r²SCAN+rVV10": {"on_each_member's_sign": {"agree": 3, "disagree": 0}, "on_each_pair's_order": {"agree": 1, "disagree": 0, "too_close_to_tell": 2}, "mean_difference": 0.143, "mean_absolute_difference_as_percent_of_the_mean_size": 14.5, "mean_absolute_difference_in_changes_between_members_as_percent_of_their_mean_size": 47.6}, "optB88-vdW against r²SCAN+rVV10": {"on_each_member's_sign": {"agree": 3, "disagree": 0}, "on_each_pair's_order": {"agree": 2, "disagree": 0, "too_close_to_tell": 1}, "mean_difference": -0.197, "mean_absolute_difference_as_percent_of_the_mean_size": 19.9, "mean_absolute_difference_in_changes_between_members_as_percent_of_their_mean_size": 23.8}}}, {"quantity": "the energy of the fastest reaction's top on the layer with one molecule missing, from the reactants, in eV", "methods_and_checks": ["Plane-wave PAW DFT on slabs in the DFT code. Learned potentials proposed the structures, r²SCAN+rVV10 converged them, and any other method is a single point on those. Energies have no zero-point terms. Each member has the fastest of its searched reactions, by transition-state theory at 250 °C and 10 Pa, so the sort can change along the series. A product can fall back until its by-product leaves, or until a further step uses it up, which is assumed to take a second. An H atom that splits off an arriving molecule on a metal is assumed not to return. The layer is one packing in a small periodic cell, on an ideal slab, and a missing molecule repeats in every cell. A real layer has a range of gaps, and boundaries and dirt, and can spread aside to make room. A co-reactant can also change it, as by hydrolysing a silane's remaining ligands. So these numbers don't say whether a real film grows. No barrier in a layer has been checked against a measurement. Forty cases on layers were searched again, from another seed and with twice the effort. In r²SCAN+rVV10, 76 bound states moved by 0.06 eV on average (5% of the binding), and three were lower by 0.2 to 0.9 eV. 126 reactions' tops moved by 0.15 eV (13% of their mean distance from the gas's level): 12 were lower by 0.2 to 1.3 eV, and 14 higher by 0.2 to 1.0. So the fastest rate at 250 °C moved over a hundredfold on 17 of 75 faces. Both searches share their potentials and their rules for sites, and can miss the same path. These are calculated steps on ideal slabs, and no forecast of whether or where a film grows, even where the methods agree. A rule that we built on such steps called 22 of 50 published cases of selective deposition rightly (44%), where always saying “no selectivity” gets 25."], "members": [{"member": "bare Mo(110)", "note": "Mo(PhEt)₂ → C₁₆H₁₉Mo* + H*, by C–H scission.", "r²SCAN+rVV10": -0.03, "rev-vdW-DF2": 0.11, "optB88-vdW": -0.09}, {"member": "bare TiN(100)", "note": "Mo(PhEt)₂ → C₁₆H₁₉Mo* + H*, by C–H scission, on the face's metal atoms.", "r²SCAN+rVV10": 0.4, "rev-vdW-DF2": 0.67, "optB88-vdW": 0.31}, {"member": "bare W(110)", "note": "Mo(PhEt)₂ → C₁₆H₁₉Mo* + H*, by C–H scission.", "r²SCAN+rVV10": -0.2, "rev-vdW-DF2": -0.01, "optB88-vdW": -0.21}], "agreement": {"margin": 0.1, "all methods": {"on_each_member's_sign": {"agree": 1, "disagree": 0, "too_close_to_tell": 2}, "on_each_pair's_order": {"agree": 3, "disagree": 0}}, "rev-vdW-DF2 against r²SCAN+rVV10": {"on_each_member's_sign": {"agree": 1, "disagree": 0, "too_close_to_tell": 2}, "on_each_pair's_order": {"agree": 3, "disagree": 0}, "mean_difference": 0.2, "mean_absolute_difference_as_percent_of_the_mean_size": 95.2, "mean_absolute_difference_in_changes_between_members_as_percent_of_their_mean_size": 21.7}, "optB88-vdW against r²SCAN+rVV10": {"on_each_member's_sign": {"agree": 2, "disagree": 0, "too_close_to_tell": 1}, "on_each_pair's_order": {"agree": 3, "disagree": 0}, "mean_difference": -0.0533, "mean_absolute_difference_as_percent_of_the_mean_size": 25.4, "mean_absolute_difference_in_changes_between_members_as_percent_of_their_mean_size": 13.3}}}]}